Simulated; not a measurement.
{"series": "Local modes of B_C–F_i in 4H-SiC, by charge", "what_changes": "the charge", "about": "These values are gathered from the members' own records, and the series may have further members that aren't given here. A pair of members is compared in the methods that have both. The methods disagree on it if two put it in opposite orders, each by more than any stated margin, and it's otherwise too close to tell if one is within that margin. Signs are counted likewise. A percentage is null where the mean size is within the margin. Agreement between methods doesn't show that they're right.", "quantities": [{"quantity": "the harmonic wavenumber of the highest local vibrational mode of the defect's light atoms and their neighbours, in cm⁻¹", "methods_and_checks": ["Plane-wave PAW DFT in VASP, by finite displacements, in cells of 64 to 224 sites. Each method relaxes the defect itself, on one fixed lattice. A mode counts as local only outside the host's phonon bands, so a defect with none may still vibrate faster than one whose mode lies in a gap between them. Another method's value is for the mode that is highest in r²SCAN, though it may not be that method's own highest. It's r²SCAN's value times their ratio, which may be from a smaller cell or fewer k-points. A small v is a vacancy. For modes of heavier atoms, r²SCAN passed a check against 45 measured lines in semiconductors, with none in an oxide. It found no mode for one. Its harmonic values of the rest were 2.0% off on average and 9% at worst, and its changes between defects in one host were 8% off, with the right sign in 269 of the 270 that were over 3%. HSE06 was about 2% off, and PBEsol and RPBE 3 to 4% too low."], "members": [{"member": "0", "note": "In r²SCAN it lies 5% above the host's phonon bands, but so near them that the longest longitudinal optical waves, which the cell lacks, may reach it. The light atom with the largest share is F (39%), which is nearest to B at 1.48 Å and Si at 1.63 Å.", "r²SCAN": 1002.0, "HSE06": 1021.0, "PBEsol": 991.0, "RPBE": 983.0}, {"member": "+1", "note": "In r²SCAN it lies 6% above the host's phonon bands, but so near them that the longest longitudinal optical waves, which the cell lacks, may reach it. The light atom with the largest share is B (44%), which is nearest to F at 1.44 Å and Si at 1.91 Å.", "r²SCAN": 1009.0, "HSE06": 1035.0, "PBEsol": 1001.0, "RPBE": 987.0}, {"member": "+2", "note": "In r²SCAN it lies 10% above the host's phonon bands. The light atom with the largest share is B (65%), which is nearest to F at 1.40 Å and Si at 1.90 Å.", "r²SCAN": 1055.0, "HSE06": 1090.0, "PBEsol": 1042.0, "RPBE": 1034.0}, {"member": "+4", "note": "In r²SCAN no such mode was found."}], "agreement": {"margin": 10.0, "all methods": {"on_each_member's_sign": {"agree": 3, "disagree": 0}, "on_each_pair's_order": {"agree": 2, "disagree": 0, "too_close_to_tell": 1}}, "HSE06 against r²SCAN": {"on_each_member's_sign": {"agree": 3, "disagree": 0}, "on_each_pair's_order": {"agree": 2, "disagree": 0, "too_close_to_tell": 1}, "mean_difference": 26.7, "mean_absolute_difference_as_percent_of_the_mean_size": 2.6, "mean_absolute_difference_in_changes_between_members_as_percent_of_their_mean_size": 30.2}, "PBEsol against r²SCAN": {"on_each_member's_sign": {"agree": 3, "disagree": 0}, "on_each_pair's_order": {"agree": 2, "disagree": 0, "too_close_to_tell": 1}, "mean_difference": -10.7, "mean_absolute_difference_as_percent_of_the_mean_size": 1.0, "mean_absolute_difference_in_changes_between_members_as_percent_of_their_mean_size": 9.4}, "RPBE against r²SCAN": {"on_each_member's_sign": {"agree": 3, "disagree": 0}, "on_each_pair's_order": {"agree": 2, "disagree": 0, "too_close_to_tell": 1}, "mean_difference": -20.7, "mean_absolute_difference_as_percent_of_the_mean_size": 2.0, "mean_absolute_difference_in_changes_between_members_as_percent_of_their_mean_size": 5.7}}}]}